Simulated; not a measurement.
{"material": "Pbam PbZrO₃(011) on P2₁2₁2₁ BaGeO₃(001)", "family": "junctions of semiconductors and insulators", "design": {"substrate": "BaGeO3", "film": "PbZrO3", "fit": 1}, "method": "One abrupt interface between two stoichiometric slabs in vacuum, at 0 K, with the film strained to the substrate. Indices are on the axes of each space group's standard setting. Each crystal was relaxed beforehand in r²SCAN+rVV10 in VASP. The learned potential PET-MAD ranked its faces and endings, and with D3 chose the arrangement, and but for magnetic metals and some other magnets set the film's thinning and inner displacements and each slab's far face, which DFT holds as they are. r²SCAN+rVV10 in our DFT code (PAW, 480 eV, dipole correction) relaxed up to 6 Å on each side of the interface, and the same atoms of each slab alone, for up to three pairs of endings. The values are those of the pair with the highest work of separation less the cost of its two cuts, which is the potential's less what the bare slabs gain in DFT. Band edges are those of the unstrained bulk crystals in HSE06, plus any spin–orbit shift from r²SCAN in VASP, lined up by the atoms' potentials in each slab's middle, and followed to the interface along any field there.", "check_against_measurements": {"summary": "The valence offsets were compared with published measurements on 103 pairs, whatever face was measured, and the conduction offsets on 40, many of them derived from measured gaps. They were 0.91 and 0.93 eV off (root mean square). Half of the valence offsets were within 0.38 eV, but 19 missed by over 1 eV, and the worst by 3.9 eV. Sorted afterwards, those with a face that is said to be made neutral by a partly filled plane, or with a warning of a field, did no better than predicting no change, and those with a gap of over 6 eV were about 1.2 eV off. The work and the dipole are unchecked. About a fifth of the library was added after this comparison: most of its magnets, ordered alloys and semimetals, every crystal of over 24 atoms, and those with Pr, Nd or a noble gas.", "properties": {"valence offset": {"bar": "missed, with a mean error in a change of 0.92 eV, against a bar of 0.35 and 1.76 for predicting no change", "least_change_taken_as_resolved": "0.95 eV"}, "conduction offset": {"bar": "missed, with a mean error in a change of 0.70 eV, against a bar of 0.35 and 1.42 for predicting no change", "least_change_taken_as_resolved": "0.95 eV"}}}, "warnings": ["Only those faces of PbZrO₃ that have small cells were tried, so it may have one of lower energy.", "Nothing tests how far the two crystals would react in time, or whether this interface could be grown. Other faces, endings or oxygen contents can give very different values."], "caution": "Some of these results are doubtful; see the notes after them.", "substrate": {"formula": "BaGeO3", "space_group": "P2_12_12_1", "lattice_lengths_A": [4.594, 5.7, 12.793], "face": "(001)", "cells_in_the_ending": 1, "outer_planes_before_relaxing": "O, Ba at 0.5 Å, GeO at 1.2 Å, O at 1.6 Å", "on_the_relaxed_bare_face": "each element's outermost atom lies at a depth of 0.0 Å for O, 0.4 Å for Ba and 1.1 Å for Ge", "hse06_gap_eV": 5.51, "r2scan_rvv10_gap_without_spin_orbit_coupling_eV": 4.32, "spin_orbit_coupling_included": true, "bare_ionisation_energy_eV": 6.62, "bare_electron_affinity_eV": 1.11}, "film": {"formula": "PbZrO3", "space_group": "Pbam", "lattice_lengths_A": [5.88, 11.804, 8.193], "face": "(011)", "cells_in_the_ending": 1, "outer_planes_before_relaxing": "O, O at 0.4 Å, Pb₂Zr₂O at 1.1 Å, O at 1.4 Å (the cut goes through a plane of O₂, and leaves it partly filled, with O)", "on_the_relaxed_bare_face": "each element's outermost atom lies at a depth of 0.0 Å for O, 0.6 Å for Pb and 1.5 Å for Zr", "note": "The lattice lengths are the unstrained crystal's, and the bare levels the strained film's.", "hse06_gap_eV": 3.53, "r2scan_rvv10_gap_without_spin_orbit_coupling_eV": 3.12, "spin_orbit_coupling_included": true, "bare_ionisation_energy_eV": 6.43, "bare_electron_affinity_eV": 2.9}, "fit": "1 cell of PbZrO₃(011) on 3 of BaGeO₃(001), with [100] along [010], in 78.6 Å² and 210 atoms; the film is strained by −3.1% and −4.1% in the plane and +3.3% along its normal", "values": {"valence_offset_eV": 1.1, "conduction_offset_eV": -0.87, "work_of_separation_J_per_m2": 1.07, "shortest_distance_across_A": 2.01, "interface_dipole_eV": 0.91, "alignment": "straddling (type I), with the lower conduction edge in PbZrO₃ and the higher valence edge in PbZrO₃"}, "standard_errors": {}, "definitions": {"valence_offset_eV": "The film's valence edge less the substrate's.", "conduction_offset_eV": "The film's conduction edge less the substrate's.", "work_of_separation_J_per_m2": "The energy to part the interface into two relaxed slabs, with the film still strained.", "shortest_distance_across_A": "The shortest distance between an atom of the substrate and one of the film.", "interface_dipole_eV": "How far joining raises the film's levels against the substrate's, from where a common vacuum level puts them."}, "search": ["the learned potential PET-MAD, with D3's dispersion, relaxed 32 placings, and has a work of separation of 1.09 J/m² for this one", "BaGeO₃ ends, before relaxing and in one cell of its face, in O, Ba at 0.5 Å, GeO at 1.2 Å, O at 1.6 Å", "PbZrO₃ ends, before relaxing and in one cell of its face, in O, O at 0.4 Å, Pb₂Zr₂O at 1.1 Å, O at 1.4 Å (the cut goes through a plane of O₂, and leaves it partly filled, with O)"], "other_endings": [], "bonding": "shortest distance across 2.01 Å (O–Ge, the film's atom first); contacts within 1.17 times their covalent radii and 0.7 Å of both atoms' shortest: O–Ge 1.3 per nm² at 2.01 Å, Zr–O 2.5 per nm² at 2.12–2.16 Å, Pb–O 1.3 per nm² at 2.36 Å, O–Ba 3.8 per nm² at 2.61–2.83 Å", "structure": {"cell_A": [[0.0, 5.7, 0.0], [-13.781, 0.0, 0.0], [0.0, 0.0, 53.76]], "symbols": "O Ba O Ge O O Ge O Ba O O Ba O Ge O O Ge O Ba O O Ba O Ge O O Ge O Ba O O Ba O Ge O O Ge O Ba O O Ba O Ge O O Ge O Ba O O Ba O Ge O O Ge O Ba O O Ba O Ge O O Ge O Ba O O Ba O Ge O O Ge O Ba O O Ba O Ge O O Ge O Ba O O O O Pb Zr Zr Pb O O O O O O Pb Zr Zr Pb O O O O O O Pb Zr Zr Pb O O O O O O Pb Zr Zr Pb O O O O O O Pb Zr Zr Pb O O O O O O Pb Zr Zr Pb O O O O O O Pb Zr Zr Pb O O O O O O Pb Zr Zr Pb O O O O O O Pb Zr Zr Pb O O O O O O Pb Zr Zr Pb O O O O O O Pb Zr Zr Pb O O O O O O Pb Zr Zr Pb O O O", "substrate_atoms": 90, "positions_from_the_learned_potential_A": [[-8.11, 5.24, 7.09], [-5.88, 1.01, 7.49], [-8.11, 2.3, 8.02], [-8.4, 3.98, 8.21], [-5.61, 4.01, 8.54], [-7.91, 4.43, 9.91], [-6.13, 4.56, 10.17], [-5.83, 0.57, 10.26], [-8.19, 1.8, 10.98], [-5.78, 3.5, 11.48], [-8.02, 0.64, 13.35], [-5.63, 4.67, 13.83], [-7.99, 3.45, 14.48], [-7.7, 1.75, 14.63], [-5.92, 1.65, 14.95], [-8.21, 1.2, 16.27], [-5.4, 1.1, 16.59], [-5.69, 5.1, 16.74], [-7.93, 3.88, 17.39], [-5.72, 2.21, 17.87], [-8.09, 4.94, 20.0], [-5.89, 0.97, 20.26], [-8.08, 2.15, 21.09], [-8.28, 3.84, 21.31], [-5.72, 3.92, 21.66], [-7.84, 4.27, 23.04], [-6.07, 4.67, 23.37], [-5.8, 0.64, 22.95], [-8.09, 1.6, 23.87], [-5.05, 3.59, 24.39], [-3.52, 5.24, 7.09], [-1.29, 1.01, 7.49], [-3.52, 2.3, 8.02], [-3.81, 3.98, 8.21], [-1.01, 4.01, 8.54], [-3.31, 4.43, 9.91], [-1.53, 4.56, 10.17], [-1.24, 0.57, 10.26], [-3.6, 1.8, 10.98], [-1.19, 3.5, 11.48], [-3.42, 0.64, 13.35], [-1.04, 4.67, 13.83], [-3.4, 3.45, 14.48], [-3.11, 1.75, 14.63], [-1.32, 1.65, 14.95], [-3.62, 1.2, 16.27], [-0.81, 1.1, 16.59], [-1.1, 5.1, 16.74], [-3.34, 3.88, 17.39], [-1.13, 2.21, 17.87], [-3.81, 4.95, 19.7], [-1.33, 1.12, 20.2], [-3.53, 2.27, 21.0], [-4.03, 3.92, 21.07], [-0.95, 4.12, 21.03], [-3.27, 4.76, 22.44], [-1.52, 4.55, 22.67], [-1.09, 0.47, 23.02], [-3.46, 1.52, 23.77], [-1.36, 3.22, 23.74], [-12.7, 5.24, 7.09], [-10.48, 1.01, 7.49], [-12.71, 2.3, 8.02], [-13.0, 3.98, 8.21], [-10.2, 4.01, 8.54], [-12.5, 4.43, 9.91], [-10.72, 4.56, 10.17], [-10.43, 0.57, 10.26], [-12.78, 1.8, 10.98], [-10.38, 3.5, 11.48], [-12.61, 0.64, 13.35], [-10.23, 4.67, 13.83], [-12.59, 3.45, 14.48], [-12.29, 1.75, 14.63], [-10.51, 1.65, 14.95], [-12.81, 1.2, 16.27], [-10.0, 1.1, 16.59], [-10.29, 5.1, 16.74], [-12.52, 3.88, 17.39], [-10.31, 2.21, 17.87], [-12.42, 5.02, 19.73], [-10.38, 1.03, 20.25], [-12.69, 2.23, 20.89], [-12.92, 3.93, 20.95], [-10.09, 3.85, 21.68], [-12.53, 4.49, 22.63], [-10.8, 4.66, 23.08], [-10.4, 0.63, 23.11], [-12.82, 1.77, 23.74], [-10.79, 3.85, 24.62], [-13.43, 0.86, 46.67], [-6.32, 1.97, 46.49], [-4.34, 4.14, 45.23], [-11.35, 0.85, 45.97], [-7.58, 1.33, 45.13], [-0.65, 1.38, 45.1], [-4.27, 2.48, 46.58], [-11.33, 4.58, 45.0], [-8.44, 5.28, 45.08], [-8.94, 2.54, 44.46], [-1.84, 0.12, 44.19], [-1.48, 3.13, 44.78], [-12.83, 1.54, 43.91], [-6.25, 4.24, 43.62], [-9.75, 4.27, 43.77], [-2.95, 4.19, 43.73], [-13.13, 4.14, 43.48], [-6.5, 1.0, 43.49], [-3.79, 2.38, 43.03], [-4.4, 5.18, 42.58], [-10.51, 0.24, 42.63], [-10.93, 3.14, 42.45], [-8.28, 4.55, 42.12], [-1.81, 1.58, 41.82], [-12.0, 1.4, 41.91], [-5.12, 1.35, 41.94], [-8.62, 1.23, 41.8], [-1.96, 4.07, 41.75], [-13.39, 2.8, 41.33], [-13.23, 5.61, 41.25], [-6.13, 2.9, 41.03], [-6.11, 0.05, 40.57], [-3.7, 1.29, 40.4], [-10.9, 4.06, 40.22], [-0.58, 4.26, 40.19], [-7.47, 4.22, 40.18], [-4.06, 4.43, 40.15], [-11.23, 1.65, 39.98], [-8.67, 0.17, 39.65], [-8.92, 3.02, 39.43], [-1.45, 2.61, 39.2], [-1.68, 5.46, 38.98], [-12.91, 3.96, 38.66], [-6.32, 1.19, 38.48], [-2.9, 1.4, 38.46], [-9.79, 1.36, 38.44], [-13.25, 1.56, 38.41], [-6.66, 4.33, 38.24], [-4.28, 5.63, 37.95], [-4.18, 2.79, 37.72], [-10.82, 5.64, 37.42], [-10.73, 2.78, 37.2], [-8.33, 1.51, 36.94], [-1.8, 4.4, 36.74], [-5.23, 4.21, 36.71], [-12.12, 4.26, 36.71], [-8.68, 4.03, 36.68], [-2.09, 1.1, 36.5], [-13.33, 2.61, 36.18], [-13.56, 5.45, 35.94], [-6.1, 0.17, 35.74], [-6.34, 3.01, 35.51], [-3.79, 4.52, 35.18], [-10.99, 1.59, 35.01], [-7.55, 1.36, 34.98], [-0.65, 1.41, 34.97], [-4.09, 1.22, 34.94], [-11.33, 4.1, 34.75], [-8.94, 2.83, 34.47], [-8.84, 5.67, 34.27], [-1.7, 2.82, 33.95], [-1.59, 5.68, 33.74], [-13.0, 1.29, 33.45], [-6.42, 4.06, 33.27], [-9.88, 4.26, 33.24], [-2.99, 4.22, 33.23], [-13.36, 4.43, 33.2], [-6.75, 1.65, 33.02], [-4.19, 0.17, 32.7], [-4.44, 3.02, 32.48], [-10.75, 2.61, 32.25], [-10.98, 5.46, 32.03], [-8.43, 3.96, 31.71], [-1.84, 1.19, 31.53], [-12.2, 1.4, 31.5], [-5.31, 1.36, 31.49], [-8.77, 1.56, 31.46], [-2.2, 4.31, 31.28], [-13.59, 5.59, 31.08], [-13.51, 2.74, 30.68], [-6.43, 5.68, 30.47], [-6.28, 2.79, 30.27], [-3.94, 1.55, 29.94], [-11.1, 4.35, 29.85], [-0.74, 4.27, 29.71], [-7.66, 4.22, 29.79], [-4.05, 3.99, 29.78], [-11.41, 1.08, 29.56], [-8.78, 2.5, 29.29], [-9.13, 5.36, 28.88], [-1.62, 0.31, 29.01], [-2.04, 3.17, 28.61], [-13.09, 4.66, 28.22], [-6.5, 1.49, 28.22], [-2.97, 1.37, 27.92], [-9.95, 1.41, 27.98], [-13.33, 1.34, 28.06], [-6.85, 4.07, 27.76], [-4.6, 2.57, 27.24], [-4.17, 5.53, 27.24], [-10.77, 3.22, 27.58], [-11.42, 0.55, 26.64], [-8.55, 1.29, 26.55], [-1.65, 3.84, 25.98], [-5.31, 4.23, 26.39], [-11.86, 4.29, 26.43], [-8.58, 4.67, 26.3], [-2.02, 1.65, 26.21], [-13.36, 3.22, 25.83], [-6.7, 5.26, 25.2]], "relaxed_positions_A": [[-8.11, 5.24, 7.09], [-5.88, 1.01, 7.49], [-8.11, 2.3, 8.02], [-8.4, 3.98, 8.21], [-5.61, 4.01, 8.54], [-7.91, 4.43, 9.91], [-6.13, 4.56, 10.17], [-5.83, 0.57, 10.26], [-8.19, 1.8, 10.98], [-5.78, 3.5, 11.48], [-8.02, 0.64, 13.35], [-5.63, 4.67, 13.83], [-7.99, 3.45, 14.48], [-7.7, 1.75, 14.63], [-5.92, 1.65, 14.95], [-8.21, 1.2, 16.27], [-5.4, 1.1, 16.59], [-5.69, 5.1, 16.74], [-7.93, 3.88, 17.39], [-5.72, 2.21, 17.87], [-8.1, 4.93, 19.98], [-5.9, 0.96, 20.27], [-8.08, 2.14, 21.07], [-8.29, 3.83, 21.3], [-5.72, 3.93, 21.65], [-7.84, 4.28, 23.02], [-6.08, 4.67, 23.35], [-5.8, 0.64, 22.94], [-8.1, 1.6, 23.85], [-5.04, 3.59, 24.37], [-3.52, 5.24, 7.09], [-1.29, 1.01, 7.49], [-3.52, 2.3, 8.02], [-3.81, 3.98, 8.21], [-1.01, 4.01, 8.54], [-3.31, 4.43, 9.91], [-1.53, 4.56, 10.17], [-1.24, 0.57, 10.26], [-3.6, 1.8, 10.98], [-1.19, 3.5, 11.48], [-3.42, 0.64, 13.35], [-1.04, 4.67, 13.83], [-3.4, 3.45, 14.48], [-3.11, 1.75, 14.63], [-1.32, 1.65, 14.95], [-3.62, 1.2, 16.27], [-0.81, 1.1, 16.59], [-1.1, 5.1, 16.74], [-3.34, 3.88, 17.39], [-1.13, 2.21, 17.87], [-3.84, 4.93, 19.68], [-1.34, 1.12, 20.22], [-3.53, 2.26, 21.0], [-4.04, 3.92, 21.06], [-0.94, 4.12, 21.01], [-3.26, 4.79, 22.4], [-1.52, 4.53, 22.66], [-1.08, 0.44, 23.05], [-3.47, 1.49, 23.79], [-1.38, 3.19, 23.71], [-12.7, 5.24, 7.09], [-10.48, 1.01, 7.49], [-12.71, 2.3, 8.02], [-13.0, 3.98, 8.21], [-10.2, 4.01, 8.54], [-12.5, 4.43, 9.91], [-10.72, 4.56, 10.17], [-10.43, 0.57, 10.26], [-12.78, 1.8, 10.98], [-10.38, 3.5, 11.48], [-12.61, 0.64, 13.35], [-10.23, 4.67, 13.83], [-12.59, 3.45, 14.48], [-12.29, 1.75, 14.63], [-10.51, 1.65, 14.95], [-12.81, 1.2, 16.27], [-10.0, 1.1, 16.59], [-10.29, 5.1, 16.74], [-12.52, 3.88, 17.39], [-10.31, 2.21, 17.87], [-12.4, 4.99, 19.72], [-10.38, 1.02, 20.25], [-12.7, 2.21, 20.89], [-12.92, 3.92, 20.95], [-10.09, 3.84, 21.67], [-12.53, 4.48, 22.62], [-10.8, 4.65, 23.07], [-10.39, 0.62, 23.09], [-12.82, 1.76, 23.76], [-10.8, 3.84, 24.62], [-13.42, 0.87, 46.65], [-6.32, 1.98, 46.47], [-4.33, 4.15, 45.22], [-11.34, 0.86, 45.95], [-7.57, 1.34, 45.11], [-0.64, 1.38, 45.08], [-4.27, 2.49, 46.56], [-11.32, 4.58, 44.98], [-8.43, 5.29, 45.06], [-8.93, 2.54, 44.44], [-1.83, 0.13, 44.18], [-1.48, 3.13, 44.76], [-12.83, 1.54, 43.89], [-6.25, 4.25, 43.6], [-9.74, 4.28, 43.75], [-2.94, 4.19, 43.71], [-13.13, 4.15, 43.46], [-6.5, 1.01, 43.47], [-3.79, 2.39, 43.01], [-4.39, 5.18, 42.56], [-10.5, 0.24, 42.62], [-10.92, 3.15, 42.44], [-8.27, 4.55, 42.1], [-1.8, 1.59, 41.81], [-11.99, 1.41, 41.9], [-5.11, 1.36, 41.92], [-8.61, 1.24, 41.79], [-1.96, 4.07, 41.74], [-13.39, 2.81, 41.32], [-13.23, 5.62, 41.23], [-6.13, 2.91, 41.02], [-6.1, 0.06, 40.55], [-3.69, 1.3, 40.38], [-10.9, 4.07, 40.21], [-0.57, 4.27, 40.18], [-7.47, 4.22, 40.16], [-4.05, 4.43, 40.14], [-11.22, 1.66, 39.96], [-8.67, 0.18, 39.64], [-8.92, 3.02, 39.41], [-1.44, 2.61, 39.18], [-1.67, 5.46, 38.96], [-12.91, 3.97, 38.65], [-6.31, 1.19, 38.46], [-2.89, 1.41, 38.44], [-9.78, 1.36, 38.42], [-13.24, 1.56, 38.39], [-6.66, 4.34, 38.22], [-4.28, 5.64, 37.93], [-4.17, 2.8, 37.71], [-10.81, 5.65, 37.4], [-10.72, 2.78, 37.19], [-8.33, 1.52, 36.92], [-1.79, 4.41, 36.73], [-5.23, 4.22, 36.7], [-12.11, 4.26, 36.69], [-8.68, 4.03, 36.66], [-2.09, 1.11, 36.48], [-13.33, 2.61, 36.16], [-13.55, 5.46, 35.93], [-6.1, 0.17, 35.72], [-6.33, 3.02, 35.49], [-3.78, 4.53, 35.17], [-10.98, 1.6, 34.99], [-7.54, 1.37, 34.96], [-0.65, 1.41, 34.95], [-4.09, 1.23, 34.92], [-11.32, 4.11, 34.73], [-8.93, 2.84, 34.45], [-8.83, 5.68, 34.26], [-1.7, 2.83, 33.93], [-1.59, 5.68, 33.72], [-12.99, 1.3, 33.43], [-6.42, 4.07, 33.26], [-9.87, 4.27, 33.23], [-2.99, 4.22, 33.21], [-13.35, 4.43, 33.19], [-6.74, 1.66, 33.01], [-4.19, 0.18, 32.68], [-4.44, 3.02, 32.46], [-10.74, 2.61, 32.23], [-10.97, 5.46, 32.01], [-8.43, 3.97, 31.7], [-1.83, 1.19, 31.51], [-12.19, 1.41, 31.49], [-5.3, 1.36, 31.47], [-8.76, 1.56, 31.44], [-2.2, 4.32, 31.26], [-13.57, 5.59, 31.06], [-13.51, 2.73, 30.63], [-6.43, 5.7, 30.43], [-6.28, 2.81, 30.26], [-3.93, 1.57, 29.92], [-11.11, 4.35, 29.83], [-0.74, 4.27, 29.69], [-7.67, 4.24, 29.77], [-4.06, 4.0, 29.76], [-11.4, 1.09, 29.54], [-8.78, 2.51, 29.26], [-9.13, 5.38, 28.86], [-1.61, 0.34, 29.0], [-2.04, 3.19, 28.56], [-13.08, 4.69, 28.21], [-6.51, 1.51, 28.2], [-2.97, 1.38, 27.91], [-9.96, 1.43, 27.96], [-13.33, 1.37, 28.07], [-6.85, 4.07, 27.74], [-4.59, 2.59, 27.22], [-4.19, 5.55, 27.24], [-10.78, 3.24, 27.57], [-11.43, 0.58, 26.6], [-8.54, 1.29, 26.55], [-1.68, 3.82, 25.96], [-5.31, 4.24, 26.37], [-11.88, 4.32, 26.42], [-8.58, 4.68, 26.29], [-2.0, 1.63, 26.2], [-13.39, 3.27, 25.82], [-6.7, 5.26, 25.17]], "largest_force_eV_per_A": 0.03}, "notes_on_the_results": {"warnings": ["In the slab of PbZrO₃, the elements' potentials have shifted from the bulk's by amounts that differ by 0.30 eV, and their mean places its edges.", "PbZrO₃'s bare levels, and so the dipole, are those of its partly filled plane, and may be far from a real surface's. So may the line-up, where the crystals hardly bond."]}, "run_times": ["structure search with the learned potential PET-MAD and D3 (210 atoms): 507 s on 16 vCPUs (Intel Xeon).", "r²SCAN+rVV10 potentials and edges of a bulk crystal in our DFT code, 2 runs (20 to 40 atoms): 16 to 19 s each on 16 vCPUs (AMD EPYC, Intel Xeon).", "HSE06 band edges of a bulk crystal in our DFT code, 2 runs (20 to 40 atoms): 12 to 50 s each on 60 vCPUs (AMD EPYC).", "r²SCAN+rVV10 relaxation of a slab in our DFT code, 3 runs (90 to 210 atoms): 76 to 1,029 s each on 16 vCPUs (AMD EPYC).", "r²SCAN+rVV10 single point of a slab in our DFT code, 3 runs (90 to 210 atoms): 40 to 276 s each on 16 vCPUs (AMD EPYC)."]}